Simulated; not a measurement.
{"material": "Pnma LaAsTe(100) on F-43m SiGe(110)", "family": "junctions of semiconductors and insulators", "design": {"substrate": "SiGe", "film": "LaAsTe", "fit": 1}, "method": "One abrupt interface between two stoichiometric slabs in vacuum, at 0 K, with the film strained to the substrate. Indices are on the axes of each space group's standard setting. Each crystal was relaxed beforehand in r²SCAN+rVV10 in VASP. The learned potential PET-MAD ranked its faces and endings, and with D3 chose the arrangement, and but for magnetic metals and some other magnets set the film's thinning and inner displacements and each slab's far face, which DFT holds as they are. r²SCAN+rVV10 in our DFT code (PAW, 480 eV, dipole correction) relaxed up to 6 Å on each side of the interface, and the same atoms of each slab alone, for up to three pairs of endings. The values are those of the pair with the highest work of separation less the cost of its two cuts, which is the potential's less what the bare slabs gain in DFT. Band edges are those of the unstrained bulk crystals in HSE06, plus any spin–orbit shift, lined up by the atoms' potentials in each slab's middle, and followed to the interface along any field there. The spin–orbit shifts of LaAsTe are HSE06's own, on that build. They're how far the whole zone's edges move, against the mean potential, when the coupling is turned on. The spin–orbit shifts of SiGe are from r²SCAN in VASP. A bare slab's levels follow its field only until a band edge reaches the Fermi level, but the dipole follows it all the way, as the joined cell's levels do.", "check_against_measurements": {"summary": "The valence offsets were compared with published measurements on 103 pairs, whatever face was measured, and the conduction offsets on 40, many of them derived from measured gaps. They were 0.91 and 0.93 eV off (root mean square). Half of the valence offsets were within 0.38 eV, but 19 missed by over 1 eV, and the worst by 3.9 eV. Sorted afterwards, those with a face that is said to be made neutral by a partly filled plane, or with a warning of a field, did no better than predicting no change, and those with a gap of over 6 eV were about 1.2 eV off. The work and the dipole are unchecked. About a fifth of the library was added after this comparison: most of its magnets, ordered alloys and semimetals, every crystal of over 24 atoms, and those with Pr, Nd or a noble gas.", "properties": {"valence offset": {"bar": "missed, with a mean error in a change of 0.92 eV, against a bar of 0.35 and 1.76 for predicting no change", "least_change_taken_as_resolved": "0.95 eV"}, "conduction offset": {"bar": "missed, with a mean error in a change of 0.70 eV, against a bar of 0.35 and 1.42 for predicting no change", "least_change_taken_as_resolved": "0.95 eV"}}}, "known_limit": "Our DFT code often warns that a k-mesh, which is shifted off Γ, lacks the crystal's symmetry. For 107 bulk crystals with that warning, the HSE06 gaps were within 0.1 eV of VASP's. Its effect on the slabs is untested.", "warnings": ["Nothing tests how far the two crystals would react in time, or whether this interface could be grown. Other faces, endings or oxygen contents can give very different values."], "caution": "Some of these results are doubtful; see the notes after them.", "substrate": {"formula": "SiGe", "space_group": "F-43m", "lattice_lengths_A": [5.53, 5.53, 5.53], "face": "(110)", "cells_in_the_ending": 1, "outer_planes_before_relaxing": "SiGe, SiGe at 2.0 Å", "on_the_relaxed_bare_face": "each element's outermost atom lies at a depth of 0.0 Å for Ge and 0.8 Å for Si", "hse06_gap_eV": 1.01, "r2scan_rvv10_gap_without_spin_orbit_coupling_eV": 0.72, "spin_orbit_coupling_included": true, "bare_ionisation_energy_eV": 5.19, "bare_electron_affinity_eV": 4.18}, "film": {"formula": "LaAsTe", "space_group": "Pnma", "lattice_lengths_A": [7.898, 4.183, 10.36], "face": "(100)", "cells_in_the_ending": 1, "outer_planes_before_relaxing": "La, AsTe at 1.5 Å, AsTe at 2.9 Å", "on_the_relaxed_bare_face": "each element's outermost atom lies at a depth of 0.0 Å for La, 1.0 Å for Te and 1.0 Å for As", "note": "The lattice lengths are the unstrained crystal's, and the bare levels the strained film's.", "hse06_gap_eV": 0.4, "r2scan_rvv10_gap_without_spin_orbit_coupling_eV": 0.27, "spin_orbit_coupling_included": true, "bare_ionisation_energy_eV": 2.63, "bare_electron_affinity_eV": 2.23}, "fit": "3 cells of LaAsTe(100) on 6 of SiGe(110), with [011] along [001], in 129.8 Å² and 264 atoms; the film is strained by +3.9% and −3.9% in the plane and +0.4% along its normal", "values": {"valence_offset_eV": 0.05, "conduction_offset_eV": -0.56, "work_of_separation_J_per_m2": 0.78, "shortest_distance_across_A": 2.63, "interface_dipole_eV": -2.43, "alignment": "between types I and II, as the two valence edges are nearly level"}, "standard_errors": {}, "definitions": {"valence_offset_eV": "The film's valence edge less the substrate's.", "conduction_offset_eV": "The film's conduction edge less the substrate's.", "work_of_separation_J_per_m2": "The energy to part the interface into two relaxed slabs, with the film still strained.", "shortest_distance_across_A": "The shortest distance between an atom of the substrate and one of the film.", "interface_dipole_eV": "How far joining raises the film's levels against the substrate's, from where a common vacuum level puts them."}, "search": ["the learned potential PET-MAD, with D3's dispersion, relaxed 32 placings, and has a work of separation of 0.85 J/m² for this one", "SiGe ends, before relaxing and in one cell of its face, in SiGe, SiGe at 2.0 Å", "LaAsTe ends, before relaxing and in one cell of its face, in La, AsTe at 1.5 Å, AsTe at 2.9 Å", "the far face of SiGe, away from the interface, is capped with hydrogen, which the count of atoms includes"], "other_endings": [], "bonding": "shortest distance across 2.63 Å (As–Ge, the film's atom first); contacts within 1.17 times their covalent radii and 0.7 Å of both atoms' shortest: As–Ge 0.8 per nm² at 2.63 Å, Te–Si 0.8 per nm² at 2.64 Å, La–Ge 3.1 per nm² at 2.91–3.16 Å, La–Si 3.1 per nm² at 2.98–3.20 Å", "structure": {"cell_A": [[0.0, 11.061, 0.0], [-11.732, -5.53, 0.0], [0.0, 0.0, 61.44]], "symbols": "Ge Si Ge Si Ge Si Ge Si Ge Si Ge Si Ge Si Ge Si Ge Si Ge Si Ge Si Ge Si H H Ge Si Ge Si Ge Si Ge Si Ge Si Ge Si Ge Si Ge Si Ge Si Ge Si Ge Si Ge Si H H Ge Si Ge Si Ge Si Ge Si Ge Si Ge Si Ge Si Ge Si Ge Si Ge Si Ge Si Ge Si H H Ge Si Ge Si Ge Si Ge Si Ge Si Ge Si Ge Si Ge Si Ge Si Ge Si Ge Si Ge Si H H Ge Si Ge Si Ge Si Ge Si Ge Si Ge Si Ge Si Ge Si Ge Si Ge Si Ge Si Ge Si H H Ge Si Ge Si Ge Si Ge Si Ge Si Ge Si Ge Si Ge Si Ge Si Ge Si Ge Si Ge Si H H La Te As As Te La La Te As As Te La La Te As As Te La La Te As As Te La La Te As As Te La La Te As As Te La La Te As As Te La La Te As As Te La La Te As As Te La La Te As As Te La La Te As As Te La La Te As As Te La La Te As As Te La La Te As As Te La La Te As As Te La La Te As As Te La La Te As As Te La La Te As As Te La", "substrate_atoms": 156, "positions_from_the_learned_potential_A": [[-5.86, 2.75, 7.76], [-3.9, 1.4, 7.75], [-7.81, 0.0, 9.68], [-5.86, 4.15, 9.68], [-5.86, 2.77, 11.64], [-7.82, 1.38, 11.64], [-7.82, -0.0, 13.59], [-5.87, 4.15, 13.59], [-5.87, 2.77, 15.55], [-7.82, 1.38, 15.55], [-7.82, 5.53, 17.5], [-5.87, 4.15, 17.5], [-5.87, 2.77, 19.46], [-7.82, 1.38, 19.46], [-7.82, -0.0, 21.41], [-5.87, 4.15, 21.41], [-5.87, 2.77, 23.37], [-7.82, 1.38, 23.37], [-7.83, 0.0, 25.32], [-5.86, 4.12, 25.33], [-5.86, 2.73, 27.28], [-7.82, 1.34, 27.31], [-7.74, 0.1, 29.41], [-5.79, 4.14, 29.21], [-5.86, 3.64, 6.51], [-3.9, 0.52, 6.54], [-5.86, 8.28, 7.76], [-3.9, 6.93, 7.75], [-7.81, 5.53, 9.68], [-5.86, -1.38, 9.68], [-5.86, 8.3, 11.64], [-7.82, 6.91, 11.64], [-7.82, 5.53, 13.59], [-5.87, -1.38, 13.59], [-5.87, -2.77, 15.55], [-7.82, 6.91, 15.55], [-7.82, -0.0, 17.5], [-5.87, -1.38, 17.5], [-5.87, 8.3, 19.46], [-7.82, 6.91, 19.46], [-7.82, 5.53, 21.41], [-5.87, -1.38, 21.41], [-5.87, 8.3, 23.37], [-7.82, 6.91, 23.37], [-7.79, 5.54, 25.38], [-5.88, -1.38, 25.32], [-5.86, 8.29, 27.3], [-7.8, 6.87, 27.42], [-7.91, 5.41, 29.39], [-5.71, -1.01, 28.91], [-5.86, -1.89, 6.51], [-3.9, 6.05, 6.54], [-1.95, 2.75, 7.76], [-11.72, -4.13, 7.75], [-3.9, 0.0, 9.68], [-1.95, 4.15, 9.68], [-1.95, 2.77, 11.64], [-3.91, 1.38, 11.64], [-3.91, -0.0, 13.59], [-1.96, 4.15, 13.59], [-1.96, 2.77, 15.55], [-3.91, 1.38, 15.55], [-3.91, 5.53, 17.5], [-1.96, 4.15, 17.5], [-1.96, 2.77, 19.46], [-3.91, 1.38, 19.46], [-3.91, -0.0, 21.41], [-1.96, 4.15, 21.41], [-1.96, 2.77, 23.37], [-3.91, 1.38, 23.37], [-3.92, 0.02, 25.36], [-1.97, 4.09, 25.41], [-2.05, 2.75, 27.47], [-3.97, 1.25, 27.46], [-3.86, 0.22, 29.71], [-1.96, 4.37, 29.37], [-1.95, 3.64, 6.51], [-11.72, -5.01, 6.54], [-1.95, 8.28, 7.76], [-11.72, 1.4, 7.75], [-3.9, 5.53, 9.68], [-1.95, 9.68, 9.68], [-1.95, 8.3, 11.64], [-3.91, 6.91, 11.64], [-3.91, 5.53, 13.59], [-1.96, 9.68, 13.59], [-1.96, 8.3, 15.55], [-3.91, 6.91, 15.55], [-3.91, -0.0, 17.5], [-1.96, 9.68, 17.5], [-1.96, 8.3, 19.46], [-3.91, 6.91, 19.46], [-3.91, 5.53, 21.41], [-1.96, 9.68, 21.41], [-1.96, 8.3, 23.37], [-3.91, 6.91, 23.37], [-3.9, 5.5, 25.28], [-1.96, 9.71, 25.31], [-1.95, 8.37, 27.28], [-3.88, 6.97, 27.14], [-3.9, 5.79, 29.13], [-2.1, 9.59, 29.38], [-1.95, 9.17, 6.51], [-11.72, 0.52, 6.54], [-9.77, -2.78, 7.76], [-7.81, 6.93, 7.75], [-11.72, 5.53, 9.68], [-9.77, -1.38, 9.68], [-9.77, -2.76, 11.64], [-11.73, -4.15, 11.64], [0.0, 0.0, 13.59], [-9.78, -1.38, 13.59], [-9.78, -2.77, 15.55], [0.0, 1.38, 15.55], [0.0, 5.53, 17.5], [-9.78, -1.38, 17.5], [-9.78, -2.77, 19.46], [0.0, 1.38, 19.46], [0.0, 0.0, 21.41], [-9.78, -1.38, 21.41], [-9.78, -2.77, 23.37], [0.0, 1.38, 23.37], [-0.01, 0.03, 25.34], [-9.78, -1.39, 25.32], [-9.76, -2.85, 27.26], [-0.06, 1.42, 27.33], [-0.14, 10.8, 28.98], [-9.65, -1.17, 28.87], [-9.77, -1.89, 6.51], [-7.81, 6.05, 6.54], [-9.77, 2.75, 7.76], [-7.81, 1.4, 7.75], [-11.72, 0.0, 9.68], [-9.77, 4.15, 9.68], [-9.77, 2.77, 11.64], [-11.73, 1.38, 11.64], [0.0, 5.53, 13.59], [-9.78, 4.15, 13.59], [-9.78, 2.77, 15.55], [0.0, 6.91, 15.55], [0.0, 11.06, 17.5], [-9.78, 4.15, 17.5], [-9.78, 2.77, 19.46], [0.0, 6.91, 19.46], [0.0, 5.53, 21.41], [-9.78, 4.15, 21.41], [-9.78, 2.77, 23.37], [0.0, 6.91, 23.37], [-0.03, 5.5, 25.3], [-9.77, 4.18, 25.31], [-9.76, 2.76, 27.21], [-0.01, 6.94, 27.19], [-11.6, 0.0, 29.09], [-9.96, 3.99, 29.27], [-9.77, 3.64, 6.51], [-7.81, 0.52, 6.54], [-4.42, -0.28, 54.93], [-5.5, 7.98, 54.11], [-7.19, 0.56, 53.8], [-4.89, 0.84, 52.42], [-6.4, 4.36, 52.37], [-3.61, 8.99, 51.4], [-7.61, 1.78, 50.98], [-6.39, -1.17, 49.98], [-8.77, 4.54, 49.87], [-3.22, 8.02, 48.54], [-5.62, 2.61, 48.5], [-4.44, -0.25, 47.45], [-8.35, 3.44, 47.02], [-5.62, 8.14, 45.97], [-7.13, 0.64, 45.93], [-4.9, 0.86, 44.57], [-6.41, 4.43, 44.54], [-3.68, 9.13, 43.49], [-7.59, 1.75, 43.05], [-6.41, -1.11, 42.0], [-8.81, 4.55, 41.97], [-3.22, 8.02, 40.61], [-5.62, 2.61, 40.57], [-4.44, -0.25, 39.52], [-8.35, 3.44, 39.09], [-5.62, 8.14, 38.04], [-7.13, 0.64, 38.0], [-4.9, 0.9, 36.75], [-6.38, 4.35, 36.62], [-3.68, -1.7, 35.61], [-7.59, 1.66, 35.12], [-6.47, -1.23, 34.18], [-9.0, 4.45, 33.46], [-3.19, 8.09, 32.9], [-5.45, 2.43, 32.84], [-8.0, 2.77, 31.15], [-8.33, -2.12, 54.93], [-9.41, 6.14, 54.11], [-11.1, -1.28, 53.8], [-8.8, -1.01, 52.42], [-10.31, 2.52, 52.37], [-7.52, 7.14, 51.4], [-11.52, -0.07, 50.98], [-10.3, -3.01, 49.98], [-0.95, 8.22, 49.87], [-7.13, 6.18, 48.54], [-9.53, 0.77, 48.5], [-8.35, -2.09, 47.45], [-0.53, 7.12, 47.02], [-9.53, 6.3, 45.97], [-11.04, -1.2, 45.93], [-8.81, -0.98, 44.57], [-10.32, 2.58, 44.54], [-7.59, 7.28, 43.49], [-11.5, -0.09, 43.05], [-10.32, -2.95, 42.0], [-0.99, 8.23, 41.97], [-7.13, 6.18, 40.61], [-9.53, 0.77, 40.57], [-8.35, -2.09, 39.52], [-0.53, 7.12, 39.09], [-9.53, 6.3, 38.04], [-11.04, -1.2, 38.0], [-8.76, -1.04, 36.61], [-10.32, 2.51, 36.6], [-7.53, 7.19, 35.49], [-11.43, -0.17, 35.07], [-10.3, -3.0, 34.24], [-0.95, 8.23, 34.12], [-7.91, 6.06, 31.93], [-9.64, 0.58, 32.62], [-0.7, 7.4, 31.24], [-0.51, 1.57, 54.93], [-1.59, 9.82, 54.11], [-3.28, 2.4, 53.8], [-0.98, 2.68, 52.42], [-2.49, 6.21, 52.37], [-11.43, 5.3, 51.4], [-3.7, 3.62, 50.98], [-2.48, 0.67, 49.98], [-4.86, 6.38, 49.87], [-11.04, 4.33, 48.54], [-1.71, 4.45, 48.5], [-0.53, 1.59, 47.45], [-4.44, 5.28, 47.02], [-1.71, 9.98, 45.97], [-3.22, 2.49, 45.93], [-0.98, 2.7, 44.57], [-2.5, 6.27, 44.54], [-11.5, 5.44, 43.49], [-3.68, 3.6, 43.05], [-2.5, 0.74, 42.0], [-4.9, 6.39, 41.97], [-11.04, 4.33, 40.61], [-1.71, 4.45, 40.57], [-0.53, 1.59, 39.52], [-4.44, 5.28, 39.09], [-1.71, 9.98, 38.04], [-3.22, 2.49, 38.0], [-0.79, 2.73, 36.61], [-2.52, 6.11, 36.51], [-11.46, 5.41, 35.54], [-3.59, 3.35, 35.19], [-2.38, 0.69, 34.04], [-4.31, 6.61, 34.54], [-11.39, 4.36, 32.66], [-1.75, 4.17, 31.97], [-4.82, 5.39, 31.83]], "relaxed_positions_A": [[-5.86, 2.75, 7.76], [-3.9, 1.4, 7.75], [-7.81, 0.0, 9.68], [-5.86, 4.15, 9.68], [-5.86, 2.77, 11.64], [-7.82, 1.38, 11.64], [-7.82, 0.0, 13.59], [-5.87, 4.15, 13.59], [-5.87, 2.77, 15.55], [-7.82, 1.38, 15.55], [-7.82, 5.53, 17.5], [-5.87, 4.15, 17.5], [-5.87, 2.77, 19.46], [-7.82, 1.38, 19.46], [-7.82, 0.0, 21.41], [-5.87, 4.15, 21.41], [-5.87, 2.77, 23.37], [-7.82, 1.38, 23.37], [-7.82, 0.01, 25.32], [-5.85, 4.13, 25.33], [-5.86, 2.76, 27.3], [-7.82, 1.39, 27.27], [-7.72, 0.13, 29.38], [-5.78, 4.15, 29.24], [-5.86, 3.64, 6.51], [-3.9, 0.52, 6.54], [-5.86, 8.28, 7.76], [-3.9, 6.93, 7.75], [-7.81, 5.53, 9.68], [-5.86, -1.38, 9.68], [-5.86, 8.3, 11.64], [-7.82, 6.91, 11.64], [-7.82, 5.53, 13.59], [-5.87, -1.38, 13.59], [-5.87, -2.77, 15.55], [-7.82, 6.91, 15.55], [-7.82, 0.0, 17.5], [-5.87, -1.38, 17.5], [-5.87, 8.3, 19.46], [-7.82, 6.91, 19.46], [-7.82, 5.53, 21.41], [-5.87, -1.38, 21.41], [-5.87, 8.3, 23.37], [-7.82, 6.91, 23.37], [-7.79, 5.53, 25.37], [-5.88, -1.39, 25.32], [-5.86, 8.28, 27.3], [-7.8, 6.84, 27.41], [-7.93, 5.39, 29.38], [-5.69, -0.96, 28.81], [-5.86, -1.89, 6.51], [-3.9, 6.05, 6.54], [-1.95, 2.75, 7.76], [-11.72, -4.13, 7.75], [-3.9, 0.0, 9.68], [-1.95, 4.15, 9.68], [-1.95, 2.77, 11.64], [-3.91, 1.38, 11.64], [-3.91, 0.0, 13.59], [-1.96, 4.15, 13.59], [-1.96, 2.77, 15.55], [-3.91, 1.38, 15.55], [-3.91, 5.53, 17.5], [-1.96, 4.15, 17.5], [-1.96, 2.77, 19.46], [-3.91, 1.38, 19.46], [-3.91, 0.0, 21.41], [-1.96, 4.15, 21.41], [-1.96, 2.77, 23.37], [-3.91, 1.38, 23.37], [-3.93, 0.02, 25.36], [-1.98, 4.09, 25.4], [-2.08, 2.73, 27.46], [-4.0, 1.24, 27.43], [-3.84, 0.19, 29.69], [-1.97, 4.36, 29.29], [-1.95, 3.64, 6.51], [-11.72, -5.01, 6.54], [-1.95, 8.28, 7.76], [-11.72, 1.4, 7.75], [-3.9, 5.53, 9.68], [-1.95, 9.68, 9.68], [-1.95, 8.3, 11.64], [-3.91, 6.91, 11.64], [-3.91, 5.53, 13.59], [-1.96, 9.68, 13.59], [-1.96, 8.3, 15.55], [-3.91, 6.91, 15.55], [-3.91, 0.0, 17.5], [-1.96, 9.68, 17.5], [-1.96, 8.3, 19.46], [-3.91, 6.91, 19.46], [-3.91, 5.53, 21.41], [-1.96, 9.68, 21.41], [-1.96, 8.3, 23.37], [-3.91, 6.91, 23.37], [-3.9, 5.51, 25.28], [-1.97, 9.7, 25.31], [-1.94, 8.35, 27.27], [-3.89, 6.96, 27.16], [-3.9, 5.8, 29.17], [-2.12, 9.51, 29.43], [-1.95, 9.17, 6.51], [-11.72, 0.52, 6.54], [-9.77, -2.78, 7.76], [-7.81, 6.93, 7.75], [-11.72, 5.53, 9.68], [-9.77, -1.38, 9.68], [-9.77, -2.76, 11.64], [-11.73, -4.15, 11.64], [0.0, 0.0, 13.59], [-9.78, -1.38, 13.59], [-9.78, -2.77, 15.55], [0.0, 1.38, 15.55], [0.0, 5.53, 17.5], [-9.78, -1.38, 17.5], [-9.78, -2.77, 19.46], [0.0, 1.38, 19.46], [0.0, 0.0, 21.41], [-9.78, -1.38, 21.41], [-9.78, -2.77, 23.37], [0.0, 1.38, 23.37], [-0.02, 0.01, 25.33], [-9.77, -1.39, 25.33], [-9.76, -2.88, 27.27], [-0.08, 1.42, 27.32], [-0.18, 10.67, 28.82], [-9.63, -1.07, 28.71], [-9.77, -1.89, 6.51], [-7.81, 6.05, 6.54], [-9.77, 2.75, 7.76], [-7.81, 1.4, 7.75], [-11.72, 0.0, 9.68], [-9.77, 4.15, 9.68], [-9.77, 2.77, 11.64], [-11.73, 1.38, 11.64], [0.0, 5.53, 13.59], [-9.78, 4.15, 13.59], [-9.78, 2.77, 15.55], [0.0, 6.91, 15.55], [0.0, 11.06, 17.5], [-9.78, 4.15, 17.5], [-9.78, 2.77, 19.46], [0.0, 6.91, 19.46], [0.0, 5.53, 21.41], [-9.78, 4.15, 21.41], [-9.78, 2.77, 23.37], [0.0, 6.91, 23.37], [-0.03, 5.49, 25.29], [-9.77, 4.18, 25.31], [-9.78, 2.76, 27.2], [-0.0, 6.94, 27.17], [-11.63, 0.0, 29.07], [-9.96, 3.94, 29.29], [-9.77, 3.64, 6.51], [-7.81, 0.52, 6.54], [-4.39, -0.27, 54.96], [-5.47, 7.99, 54.13], [-7.16, 0.57, 53.83], [-4.86, 0.84, 52.44], [-6.37, 4.37, 52.4], [-3.58, 8.99, 51.43], [-7.58, 1.78, 51.0], [-6.36, -1.16, 50.01], [-8.73, 4.54, 49.9], [-3.19, 8.03, 48.57], [-5.58, 2.62, 48.53], [-4.41, -0.24, 47.48], [-8.32, 3.44, 47.05], [-5.59, 8.15, 46.0], [-7.1, 0.65, 45.96], [-4.86, 0.87, 44.6], [-6.38, 4.43, 44.57], [-3.64, 9.13, 43.52], [-7.56, 1.76, 43.08], [-6.38, -1.1, 42.03], [-8.77, 4.55, 42.0], [-3.19, 8.03, 40.64], [-5.58, 2.62, 40.6], [-4.41, -0.24, 39.55], [-8.32, 3.44, 39.12], [-5.59, 8.15, 38.07], [-7.1, 0.65, 38.03], [-4.83, 0.96, 36.75], [-6.36, 4.37, 36.63], [-3.69, -1.68, 35.65], [-7.57, 1.7, 35.14], [-6.5, -1.22, 34.23], [-9.03, 4.52, 33.36], [-3.13, 8.12, 32.97], [-5.45, 2.45, 32.88], [-7.92, 2.76, 31.11], [-8.3, -2.11, 54.96], [-9.38, 6.14, 54.13], [-11.07, -1.28, 53.83], [-8.77, -1.0, 52.44], [-10.28, 2.53, 52.4], [-7.49, 7.15, 51.43], [-11.49, -0.06, 51.0], [-10.27, -3.01, 50.01], [-0.91, 8.23, 49.9], [-7.1, 6.18, 48.57], [-9.49, 0.77, 48.53], [-8.32, -2.09, 47.48], [-0.5, 7.13, 47.05], [-9.5, 6.3, 46.0], [-11.01, -1.19, 45.96], [-8.77, -0.98, 44.6], [-10.29, 2.59, 44.57], [-7.56, 7.29, 43.52], [-11.47, -0.08, 43.08], [-10.29, -2.94, 42.03], [-0.95, 8.24, 42.0], [-7.1, 6.18, 40.64], [-9.49, 0.77, 40.6], [-8.32, -2.09, 39.55], [-0.5, 7.13, 39.12], [-9.5, 6.3, 38.07], [-11.01, -1.19, 38.03], [-8.67, -1.0, 36.56], [-10.29, 2.53, 36.65], [-7.5, 7.2, 35.58], [-11.38, -0.12, 35.11], [-10.3, -2.98, 34.35], [-0.9, 8.28, 34.17], [-8.02, 6.18, 31.88], [-9.59, 0.64, 32.66], [-0.64, 7.36, 31.27], [-0.48, 1.57, 54.96], [-1.56, 9.83, 54.13], [-3.25, 2.41, 53.83], [-0.95, 2.69, 52.44], [-2.46, 6.21, 52.4], [-11.4, 5.31, 51.43], [-3.67, 3.63, 51.0], [-2.45, 0.68, 50.01], [-4.82, 6.39, 49.9], [-11.01, 4.34, 48.57], [-1.67, 4.46, 48.53], [-0.5, 1.6, 47.48], [-4.41, 5.29, 47.05], [-1.68, 9.99, 46.0], [-3.19, 2.49, 45.96], [-0.95, 2.71, 44.6], [-2.47, 6.28, 44.57], [-11.47, 5.45, 43.52], [-3.64, 3.6, 43.08], [-2.47, 0.75, 42.03], [-4.86, 6.4, 42.0], [-11.01, 4.34, 40.64], [-1.67, 4.46, 40.6], [-0.5, 1.6, 39.55], [-4.41, 5.29, 39.12], [-1.68, 9.99, 38.07], [-3.19, 2.49, 38.03], [-0.7, 2.77, 36.55], [-2.48, 6.16, 36.52], [-11.46, 5.41, 35.63], [-3.56, 3.39, 35.19], [-2.31, 0.72, 34.08], [-4.26, 6.61, 34.6], [-11.46, 4.43, 32.69], [-1.78, 4.2, 31.92], [-4.9, 5.42, 31.88]], "largest_force_eV_per_A": 0.076}, "notes_on_the_results": {"warnings": ["Alone, the slab of SiGe has states deep in its gap, as a face that isn't fully reconstructed does. Its bare levels, the dipole and the work may therefore be far from a real surface's, and so may the line-up where the crystals hardly bond.", "Alone, the slab of LaAsTe has states deep in its gap, as a face that isn't fully reconstructed does. Its bare levels, the dipole and the work may therefore be far from a real surface's, and so may the line-up where the crystals hardly bond.", "The joined cell has next to no gap in r²SCAN, so the offsets depend on how the states there are filled.", "The joined cell has rearranged, moving an atom of As in LaAsTe by 1.2 Å, and another search could end elsewhere.", "The crystals have begun to react or mix, and the values include that. These atoms have lost at least half of their shortest bonds to their own crystal, and are bonded to the other: 1 As of LaAsTe (from As to Ge).", "The comparison with measurements had no search of the whole zone, and took every spin–orbit shift from r²SCAN, so it doesn't test how the edges of LaAsTe are found here."]}, "run_times": ["structure search with the learned potential PET-MAD and D3 (264 atoms): 711 s on 16 vCPUs (AMD EPYC).", "r²SCAN+rVV10 potentials and edges of a bulk crystal in our DFT code, 2 runs (2 to 12 atoms): 3 to 10 s each on 16 vCPUs (AMD EPYC, Intel Xeon).", "HSE06 band edges of a bulk crystal in our DFT code, 2 runs (2 to 12 atoms): 4 to 24 s each on 16 vCPUs (AMD EPYC).", "r²SCAN+rVV10 relaxation of a slab in our DFT code, 3 runs (108 to 264 atoms): 164 to 1,129 s each on 16 vCPUs (AMD EPYC).", "r²SCAN+rVV10 single point of a slab in our DFT code, 3 runs (108 to 264 atoms): 69 to 603 s each on 16 vCPUs (AMD EPYC, Intel Xeon).", "HSE06 band edges of SiGe, at listed points and over the zone, in our DFT code (2 atoms): 6 s on 16 vCPUs (AMD EPYC).", "HSE06 band edges of LaAsTe, at listed points and over the zone, in our DFT code (12 atoms): 36 s on 16 vCPUs (AMD EPYC).", "HSE06 band edges of LaAsTe over the zone, without and with spin–orbit coupling, each started from r²SCAN, in our DFT code (12 atoms): 912 s on 16 vCPUs (Intel Xeon)."]}